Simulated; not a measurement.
{"formula": "BaPtGa4", "space_group": "Pmma", "property": "plasma frequency and Fermi velocity", "method": {"name": "r²SCAN", "program": "The DFT code and BoltzTraP2 26.3.1", "known_error": "In our tests on 28 metals, its plasma frequencies missed the measured ones by 13% in the median and were mostly too high, most of all in the magnets Fe and FeSn, at 1.7 and 2.6 times the measured."}, "notes": ["BoltzTraP2 interpolated the bands from 366 irreducible k-points. The sums over the Fermi surface are at 300 K, without spin–orbit coupling. The plasma frequency is Drude's, unscreened. All electrons are taken to have one mean free path λ, which isn't calculated. Correlations that make electrons heavier are left out."], "values": {"plasma_frequency_eV": 4.03, "rms_fermi_velocity_1e5_m_per_s": 6.98, "resistivity_times_mean_free_path_1e-16_ohm_m2": 22.1, "lowest_plasma_frequency_eV": 3.8, "highest_plasma_frequency_eV": 4.32, "resistivity_times_mean_free_path_along_best_axis_1e-16_ohm_m2": 20.3, "resistivity_times_mean_free_path_along_worst_axis_1e-16_ohm_m2": 24.9}, "structure": {"cell": {"a": 7.887, "b": 4.145, "c": 7.961}, "sites": [["Ba", "2e", 0.25, 0, 0.401], ["Pt", "2e", 0.25, 0, 0.8281], ["Ga", "2a", 0, 0, 0], ["Ga", "2f", 0.25, 0.5, 0.0639], ["Ga", "4j", 0.0638, 0.5, 0.7344]], "relaxed_in": "r²SCAN", "starting_structure": "a guess, made by putting other elements into a known structure and scaling its cell"}, "ground_state": {"method": "r²SCAN", "program": "dft", "energy_above_hull_meV_per_atom": 94, "magnetic_order": "none"}, "notes_on_the_results": {"notes": ["The plasma frequency is 4.32 eV along b, 3.94 along c and 3.80 along a, with a root mean square of 4.03. On their own k-mesh, these sums have 0.28 states per eV and atom at the Fermi level.", "The resistivity times λ is 20.3 × 10⁻¹⁶ Ω m² along b, 21.8 along c and 24.9 along a, with a harmonic mean of 22.1."]}, "run_times": {"this_property": ["r²SCAN single point with band energies, 5 runs (12 atoms, 192 k-points): from 9 s (bands at 63 k-points) to 22 s (bands at 320 k-points) on 16 vCPUs (AMD EPYC), summing to 80 s.", "BoltzTraP2, band interpolation and Boltzmann transport, 3 runs (12 atoms, 6 bands): from 5 s (63 irreducible k-points) to 7 s (144 irreducible k-points) on 4 vCPUs (Intel Xeon), summing to 18 s.", "Together these used 23 vCPU-minutes."]}}